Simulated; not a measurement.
{"formula": "MgMn4Pd15", "space_group": "P4/mmm", "property": "magnetic ground state among collinear orders", "method": {"name": "r²SCAN", "program": "dft", "known_error": "On metals of V to Ni other than oxides and halides in our tests, it told rightly whether a magnet has a net moment or is an antiferromagnet in 82 of 96, made strong magnets' net moments 14% too large on average, and gave moments to 13 of 22 that have no magnetic order. Its competing phases and elements may have used any of our builds. Put on one zero, their energies agreed within 0.13 meV per atom in nine of ten, but about one magnetic run in fifty ended in another state."}, "notes": ["The moments are spins alone, and a site's is that within a sphere whose radius is about 0.4 of its atom's shortest bond.", "A label such as Mn1 counts that element's sites, in the structure's order.", "Plain r²SCAN's moments in the antiferromagnetic metals that we tested were about right where the measured ones are large, but 1 to 2 μB too high where those are about 2 μB or less. Plain r²SCAN also gives moments, small or large, to many metals that have no magnetic order."], "caution": "Some of these results are doubtful; see the notes after them.", "values": {"magnetic_order": "antiferromagnetic", "kind_of_order_is_decided_in_this_method": true, "net_moment_μB_per_formula_unit": 0.0, "site_moments_μB": {"Mn1": [4.17, -4.17], "Mn2": [4.19, -4.19], "Pd3": [0.23, -0.23], "Pd4": [0.17, -0.17], "Pd5": [0.12, -0.12], "Pd6": [0.22, -0.22]}, "list_of_orders": [{"order": "the ground state's order (spins opposed in none of the Mn1–Mn2 pairs at 3.90 Å, 1/5 of the Mn2–Mn2 pairs at 3.90 Å and all of the Mn1–Mn1 pairs at 7.86 Å)", "energy_meV_per_magnetic_atom": -15.2}, {"order": "spins opposed in none of the Mn1–Mn2 pairs at 3.90 Å, none of the Mn2–Mn2 pairs at 3.90 Å and all of the Mn1–Mn1 pairs at 7.86 Å", "energy_meV_per_magnetic_atom": -9.3}, {"order": "spins opposed in none of the Mn1–Mn2 pairs at 3.90 Å, 1/5 of the Mn2–Mn2 pairs at 3.90 Å and none of the Mn1–Mn1 pairs at 7.86 Å", "energy_meV_per_magnetic_atom": -7.7}, {"order": "parallel spins", "energy_meV_per_magnetic_atom": 0}, {"order": "spins opposed in all of the Mn1–Mn2 pairs at 3.90 Å, none of the Mn2–Mn2 pairs at 3.90 Å and all of the Mn1–Mn1 pairs at 7.86 Å", "energy_meV_per_magnetic_atom": 1.3}]}, "structure": {"cell": {"a": 3.905, "c": 19.561}, "sites": [["Mg", "1a", 0, 0, 0], ["Mn", "2g", 0, 0, 0.2009], ["Mn", "2g", 0, 0, 0.4004], ["Pd", "1c", 0.5, 0.5, 0], ["Pd", "2e", 0, 0.5, 0.5], ["Pd", "2h", 0.5, 0.5, 0.2013], ["Pd", "2h", 0.5, 0.5, 0.4004], ["Pd", "4i", 0, 0.5, 0.1018], ["Pd", "4i", 0, 0.5, 0.3008]], "relaxed_in": "r²SCAN", "starting_structure": "a guess, made by putting other elements into another crystal's structure, and relaxing or resizing it with learned potentials"}, "ground_state": {"method": "r²SCAN", "program": "dft", "energy_above_hull_meV_per_atom": 2}, "notes_on_the_results": {"notes": ["By their coarse meshes of k-points, the list's energies can be several meV off.", "Spins are opposed in 1/5 of the Mn2–Mn2 pairs at 3.90 Å and in none of the Mn1–Mn1 pairs at 3.91 Å. The spins form (001) layers 3.9 to 7.9 Å apart, two up and two down.", "This is the lowest state found from 26 collinear starts. The list's distances and energies, per Mn, are from rougher runs with fewer k-points, on the structure relaxed from parallel spins. With the full k-points, and relaxed only where that promised a gain, this state lies 9.3 meV per Mn below parallel spins. Relaxing this order promised next to no gain, so its structure is the one to which the parallel start relaxed. The list leaves out further states, from −3.3 up."]}}